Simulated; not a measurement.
{"material": "Fm-3m InTe(100) on Pm-3m SrTiO₃(100)", "family": "metals on semiconductors and insulators", "design": {"substrate": "SrTiO3", "film": "InTe", "fit": 1}, "method": "One abrupt interface between two stoichiometric slabs in vacuum, at 0 K, with the film strained to the substrate. Each crystal was relaxed beforehand in r²SCAN+rVV10 in VASP. The learned potential PET-MAD ranked its faces and endings, and with D3 chose the arrangement, and but for a ferromagnet set the film's thinning and inner displacements and each slab's far face, which DFT holds as they are. r²SCAN+rVV10 in our DFT code (PAW, 480 eV, dipole correction) relaxed up to 6 Å on each side of the interface, and the same atoms of each slab alone, for up to three pairs of endings. The values are those of the pair with the highest work of separation less what its two cuts cost in the potential. Band edges are those of the unstrained bulk crystals in HSE06, plus any spin–orbit shift from r²SCAN in VASP, lined up by the atoms' potentials in each slab's middle, and followed to the interface along any field there.", "check_against_measurements": {"summary": "The barriers were compared with published measurements on 249 pairs, whatever face was measured and with a pair's two barriers related by its measured gap, and were 0.45 eV off for electrons and 0.53 for holes (root mean square), with the largest misses on wide gaps. Their differences between two substrates under one metal beat predicting none, though for electrons only narrowly without the gaps of over 5 eV, but those between two metals on one substrate didn't: they were 0.44 eV off against 0.38, though 70% of those measured at 0.2 eV or more had the right sign. The works were compared with those of 62 pairs, mostly from liquid drops on ceramics or glass and then raised by 28% (the median by which the solid metals' calculated surface energies exceed their liquids' measured surface tensions), and were 0.76 J/m² too high on average, most of all on nitrides, SiC and diamond, and their differences were worse than predicting none (1.04 against 0.54 J/m²). The dipole is unchecked. Where two metals' barriers were calculated to differ by 0.65 eV or more, the measured difference was typically a third of that, so a ranking of metals is the calculation's, and may not hold in real contacts. The 25 electron barriers that were calculated at 0.6 eV or less, with 1.5 eV or more for holes, were 0.5 eV too low on average. About a fifth of the library was added after this comparison: most of its magnets, ordered alloys and semimetals, every crystal of over 24 atoms, and those with Pr, Nd or a noble gas. Eleven electron barriers with those metals, seven of them Cr's, were then 0.77 eV off, or 0.43 without Cr on BN, which was 2.2 eV too low. Three more were stopped unfinished.", "properties": {"electron barrier": {"bar": "missed, with an error in a change of substrate of 0.63 eV, against a bar of 0.40 and 1.31 for predicting no change", "least_change_taken_as_resolved": "0.65 eV"}, "hole barrier": {"bar": "missed, with an error in a change of substrate of 0.80 eV, against a bar of 0.40 and 1.71 for predicting no change", "least_change_taken_as_resolved": "0.8 eV"}}, "failed": {"a barrier's change between two metals on one substrate": "an error of 0.44 eV, against a bar of 0.40 and 0.38 for predicting no change", "work of separation": "an error in a change of 1.04 J/m², against a bar of 0.45 and 0.54 for predicting no change"}}, "known_limit": "Against measurements of liquid metals on crystals with a gap, this method's works of separation did worse than predicting no change. They are those of ideal, clean faces, and can be many times the measured ones, above all on diamond, SiC and nitrides. Where a line on other endings gives only their values, their warnings weren't printed. Such an ending may have a field, charge in its bands, next to no gap or rearranged atoms, as about half of those in a test of junctions did.", "warnings": ["Nothing tests whether the two crystals would react, or whether this interface could be grown. Other faces, endings or oxygen contents can give very different values."], "substrate": {"formula": "SrTiO3", "space_group": "Pm-3m", "lattice_lengths_A": [3.902, 3.902, 3.902], "face": "(100)", "cells_in_the_ending": 1, "outer_planes_before_relaxing": "SrO, TiO₂ at 2.0 Å", "hse06_gap_eV": 3.34, "spin_orbit_coupling_included": true, "bare_ionisation_energy_eV": 4.59, "bare_electron_affinity_eV": 1.25}, "film": {"formula": "InTe", "space_group": "Fm-3m", "lattice_lengths_A": [6.197, 6.197, 6.197], "face": "(100)", "cells_in_the_ending": 1, "outer_planes_before_relaxing": "InTe, InTe at 3.1 Å", "bare_work_function_eV": 4.44}, "fit": "4 cells of InTe(100) on 5 of SrTiO₃(100), with [01-1] along [012], in 76.1 Å² and 157 atoms; the film is strained by −0.4% and −0.4% in the plane and +0.5% along its normal", "values": {"electron_barrier_eV": 1.38, "hole_barrier_eV": 1.95, "work_of_separation_J_per_m2": 0.55, "shortest_distance_across_A": 2.09, "interface_dipole_eV": 1.8}, "standard_errors": {}, "definitions": {"electron_barrier_eV": "The substrate's conduction edge less the Fermi level.", "hole_barrier_eV": "The Fermi level less the substrate's valence edge.", "work_of_separation_J_per_m2": "The energy to part the interface into two relaxed slabs, with the film still strained.", "shortest_distance_across_A": "The shortest distance between an atom of the substrate and one of the film.", "interface_dipole_eV": "How far joining raises the film's levels against the substrate's, from where a common vacuum level puts them."}, "search": ["the learned potential PET-MAD, with D3's dispersion, relaxed 32 placings of 2 pairs of endings, and has a work of separation of 0.59 J/m² for this one", "SrTiO₃ ends, before relaxing and in one cell of its face, in SrO, TiO₂ at 2.0 Å", "InTe ends, before relaxing and in one cell of its face, in InTe, InTe at 3.1 Å"], "other_endings": ["in the same DFT with SrTiO₃ ending in TiO₂, SrO at 2.0 Å, which ranks 0.03 J/m² behind: electron barrier 0.23 eV, hole barrier 3.11 eV, dipole +0.38 eV and work of separation 0.52 J/m²"], "bonding": "shortest distance across 2.09 Å (In–O, the film's atom first); contacts within 1.17 times their covalent radii and 0.7 Å of both atoms' shortest: In–O 1.3 per nm² at 2.09 Å, In–Sr 1.3 per nm² at 3.46 Å, Te–Sr 5.3 per nm² at 3.52 Å", "structure": {"cell_A": [[3.902, 7.804, 0.0], [-7.804, 3.902, 0.0], [0.0, 0.0, 44.8]], "symbols": "Ti O O Sr O Ti O O Sr O Ti O O Sr O Ti O O Sr O Ti O O Sr O Ti O O Sr O Ti O O Sr O Ti O O Sr O Ti O O Sr O Ti O O Sr O Ti O O Sr O Ti O O Sr O Ti O O Sr O Ti O O Sr O Ti O O Sr O Ti O O Sr O Ti O O Sr O Ti O O Sr O Ti O O Sr O Ti O O Sr O Ti O O Sr O Ti O O Sr O Ti O O Sr O Ti O O Sr O Ti O O Sr O In Te In Te In Te In Te In Te In Te In Te In Te In Te In Te In Te In Te In Te In Te In Te In Te", "substrate_atoms": 125, "positions_from_the_learned_potential_A": [[-2.01, 5.81, 7.37], [-3.86, 5.88, 7.29], [-1.91, 3.94, 7.28], [-3.94, 3.89, 9.11], [-1.93, 5.86, 9.21], [-1.99, 5.85, 11.18], [-3.88, 5.85, 11.16], [-1.92, 3.9, 11.17], [-3.9, 3.9, 13.1], [-1.95, 5.85, 13.1], [-1.95, 5.85, 15.06], [-3.9, 5.85, 15.06], [-1.95, 3.9, 15.06], [-3.9, 3.9, 17.01], [-1.95, 5.85, 17.01], [-1.95, 5.85, 18.96], [-3.9, 5.85, 18.96], [-1.95, 3.9, 18.96], [-3.86, 3.86, 20.88], [-1.98, 5.84, 20.88], [-1.95, 5.86, 22.93], [-3.93, 5.85, 22.96], [-1.95, 3.9, 22.82], [-3.89, 3.9, 24.68], [-1.86, 5.82, 24.76], [-2.01, 9.71, 7.37], [-3.86, 9.78, 7.29], [-1.91, 7.84, 7.28], [-3.94, 7.79, 9.11], [-1.93, 9.76, 9.21], [-1.99, 9.75, 11.18], [-3.88, 9.76, 11.16], [-1.92, 7.8, 11.17], [-3.9, 7.8, 13.1], [-1.95, 9.76, 13.1], [-1.95, 9.76, 15.06], [-3.9, 9.76, 15.06], [-1.95, 7.8, 15.06], [-3.9, 7.8, 17.01], [-1.95, 9.76, 17.01], [-1.95, 9.76, 18.96], [-3.9, 9.76, 18.96], [-1.95, 7.8, 18.96], [-3.86, 7.85, 20.88], [-1.96, 9.79, 20.88], [-1.96, 9.75, 22.93], [-3.9, 9.76, 22.82], [-1.95, 7.79, 22.81], [-3.89, 7.82, 24.68], [-1.98, 9.66, 24.77], [-5.91, 5.81, 7.37], [0.05, 1.98, 7.29], [-5.82, 3.94, 7.28], [3.87, 7.79, 9.11], [-5.83, 5.86, 9.21], [-5.9, 5.85, 11.18], [0.02, 1.95, 11.16], [-5.82, 3.9, 11.17], [0.0, 0.0, 13.1], [-5.85, 5.85, 13.1], [-5.85, 5.85, 15.06], [0.0, 1.95, 15.06], [-5.85, 3.9, 15.06], [0.0, 0.0, 17.01], [-5.85, 5.85, 17.01], [-5.85, 5.85, 18.96], [0.0, 1.95, 18.96], [-5.85, 3.9, 18.96], [3.86, 7.77, 20.87], [-5.85, 5.85, 20.95], [-5.86, 5.86, 22.79], [0.03, 1.96, 22.97], [-5.86, 3.93, 22.97], [3.89, 7.8, 24.68], [-5.85, 5.85, 25.23], [1.89, 5.81, 7.37], [0.05, 5.88, 7.29], [-5.82, 7.84, 7.28], [-0.04, 3.89, 9.11], [1.97, 5.86, 9.21], [1.91, 5.85, 11.18], [0.02, 5.85, 11.16], [-5.82, 7.8, 11.17], [0.0, 3.9, 13.1], [1.95, 5.85, 13.1], [1.95, 5.85, 15.06], [0.0, 5.85, 15.06], [1.95, 3.9, 15.06], [0.0, 3.9, 17.01], [1.95, 5.85, 17.01], [1.95, 5.85, 18.96], [0.0, 5.85, 18.96], [1.95, 3.9, 18.96], [-0.04, 3.94, 20.88], [1.96, 5.82, 20.88], [1.95, 5.87, 22.93], [0.01, 5.85, 22.82], [-5.85, 7.77, 22.96], [-0.01, 3.92, 24.68], [1.98, 5.94, 24.77], [-2.01, 1.9, 7.37], [-3.86, 1.98, 7.29], [1.99, 7.84, 7.28], [-0.04, 7.79, 9.11], [-1.93, 1.96, 9.21], [-1.99, 1.95, 11.18], [-3.88, 1.95, 11.16], [1.98, 7.8, 11.17], [0.0, 7.8, 13.1], [-1.95, 1.95, 13.1], [-1.95, 1.95, 15.06], [-3.9, 1.95, 15.06], [1.95, 7.8, 15.06], [0.0, 7.8, 17.01], [-1.95, 1.95, 17.01], [-1.95, 1.95, 18.96], [-3.9, 1.95, 18.96], [1.95, 7.8, 18.96], [0.0, 7.81, 20.88], [-1.91, 1.96, 20.88], [-1.96, 1.96, 22.93], [-3.91, 1.96, 22.81], [1.96, 7.82, 22.82], [-0.01, 7.81, 24.65], [-2.04, 1.99, 24.77], [-0.97, 0.99, 37.22], [0.01, 7.82, 37.52], [0.01, 7.81, 34.4], [-0.96, 0.99, 34.21], [-0.91, 0.99, 30.98], [0.02, 7.81, 31.09], [0.02, 7.81, 28.11], [-0.85, 1.02, 27.9], [0.98, 4.89, 37.22], [-1.94, 3.92, 37.52], [-1.94, 3.91, 34.4], [0.99, 4.89, 34.21], [1.0, 4.83, 30.98], [-1.93, 3.91, 31.18], [-1.94, 3.91, 28.21], [1.02, 4.76, 27.9], [-4.87, 2.94, 37.22], [-3.89, 9.77, 37.52], [-3.89, 9.77, 34.4], [-4.86, 2.94, 34.21], [-4.87, 2.98, 30.98], [-3.89, 9.76, 31.17], [-3.89, 9.76, 28.2], [-4.9, 3.05, 27.9], [-2.92, 6.84, 37.22], [-5.85, 5.87, 37.52], [-5.84, 5.86, 34.4], [-2.91, 6.84, 34.21], [-2.96, 6.82, 30.98], [-5.84, 5.86, 31.22], [-5.84, 5.85, 27.35], [-3.03, 6.8, 27.9]], "relaxed_positions_A": [[-2.01, 5.81, 7.37], [-3.86, 5.88, 7.29], [-1.91, 3.94, 7.28], [-3.94, 3.89, 9.11], [-1.93, 5.86, 9.21], [-1.99, 5.85, 11.18], [-3.88, 5.85, 11.16], [-1.92, 3.9, 11.17], [-3.9, 3.9, 13.1], [-1.95, 5.85, 13.1], [-1.95, 5.85, 15.06], [-3.9, 5.85, 15.06], [-1.95, 3.9, 15.06], [-3.9, 3.9, 17.01], [-1.95, 5.85, 17.01], [-1.95, 5.85, 18.96], [-3.9, 5.85, 18.96], [-1.95, 3.9, 18.96], [-3.86, 3.86, 20.87], [-1.99, 5.85, 20.89], [-1.94, 5.85, 22.92], [-3.93, 5.85, 22.96], [-1.95, 3.9, 22.81], [-3.89, 3.89, 24.67], [-1.88, 5.81, 24.77], [-2.01, 9.71, 7.37], [-3.86, 9.78, 7.29], [-1.91, 7.84, 7.28], [-3.94, 7.79, 9.11], [-1.93, 9.76, 9.21], [-1.99, 9.75, 11.18], [-3.88, 9.76, 11.16], [-1.92, 7.8, 11.17], [-3.9, 7.8, 13.1], [-1.95, 9.76, 13.1], [-1.95, 9.76, 15.06], [-3.9, 9.76, 15.06], [-1.95, 7.8, 15.06], [-3.9, 7.8, 17.01], [-1.95, 9.76, 17.01], [-1.95, 9.76, 18.96], [-3.9, 9.76, 18.96], [-1.95, 7.8, 18.96], [-3.86, 7.84, 20.87], [-1.95, 9.79, 20.89], [-1.96, 9.75, 22.92], [-3.9, 9.76, 22.81], [-1.96, 7.8, 22.83], [-3.89, 7.82, 24.67], [-1.99, 9.68, 24.77], [-5.91, 5.81, 7.37], [0.05, 1.98, 7.29], [-5.82, 3.94, 7.28], [3.87, 7.79, 9.11], [-5.83, 5.86, 9.21], [-5.9, 5.85, 11.18], [0.02, 1.95, 11.16], [-5.82, 3.9, 11.17], [0.0, 0.0, 13.1], [-5.85, 5.85, 13.1], [-5.85, 5.85, 15.06], [0.0, 1.95, 15.06], [-5.85, 3.9, 15.06], [0.0, 0.0, 17.01], [-5.85, 5.85, 17.01], [-5.85, 5.85, 18.96], [0.0, 1.95, 18.96], [-5.85, 3.9, 18.96], [3.86, 7.77, 20.87], [-5.85, 5.85, 20.95], [-5.85, 5.85, 22.79], [0.03, 1.95, 22.96], [-5.85, 3.93, 22.96], [3.88, 7.79, 24.67], [-5.85, 5.86, 25.23], [1.89, 5.81, 7.37], [0.05, 5.88, 7.29], [-5.82, 7.84, 7.28], [-0.04, 3.89, 9.11], [1.97, 5.86, 9.21], [1.91, 5.85, 11.18], [0.02, 5.85, 11.16], [-5.82, 7.8, 11.17], [0.0, 3.9, 13.1], [1.95, 5.85, 13.1], [1.95, 5.85, 15.06], [0.0, 5.85, 15.06], [1.95, 3.9, 15.06], [0.0, 3.9, 17.01], [1.95, 5.85, 17.01], [1.95, 5.85, 18.96], [0.0, 5.85, 18.96], [1.95, 3.9, 18.96], [-0.04, 3.94, 20.87], [1.96, 5.82, 20.89], [1.95, 5.86, 22.92], [0.01, 5.85, 22.83], [-5.85, 7.77, 22.96], [-0.01, 3.92, 24.67], [1.99, 5.92, 24.77], [-2.01, 1.9, 7.37], [-3.86, 1.98, 7.29], [1.99, 7.84, 7.28], [-0.04, 7.79, 9.11], [-1.93, 1.96, 9.21], [-1.99, 1.95, 11.18], [-3.88, 1.95, 11.16], [1.98, 7.8, 11.17], [0.0, 7.8, 13.1], [-1.95, 1.95, 13.1], [-1.95, 1.95, 15.06], [-3.9, 1.95, 15.06], [1.95, 7.8, 15.06], [0.0, 7.8, 17.01], [-1.95, 1.95, 17.01], [-1.95, 1.95, 18.96], [-3.9, 1.95, 18.96], [1.95, 7.8, 18.96], [-0.0, 7.81, 20.88], [-1.91, 1.95, 20.89], [-1.96, 1.96, 22.92], [-3.91, 1.96, 22.83], [1.96, 7.81, 22.83], [-0.0, 7.81, 24.64], [-2.02, 1.99, 24.77], [-0.97, 0.98, 37.49], [0.01, 7.81, 37.79], [0.01, 7.81, 34.67], [-0.96, 0.98, 34.48], [-0.91, 0.99, 31.04], [0.01, 7.8, 31.14], [0.01, 7.81, 28.11], [-0.82, 1.02, 27.94], [0.98, 4.88, 37.49], [-1.94, 3.91, 37.79], [-1.94, 3.91, 34.67], [0.99, 4.89, 34.48], [1.0, 4.82, 31.03], [-1.94, 3.91, 31.27], [-1.94, 3.91, 28.26], [1.02, 4.74, 27.94], [-4.87, 2.93, 37.49], [-3.89, 9.76, 37.79], [-3.89, 9.76, 34.67], [-4.86, 2.94, 34.48], [-4.88, 2.99, 31.04], [-3.9, 9.76, 31.26], [-3.89, 9.76, 28.24], [-4.9, 3.08, 27.94], [-2.92, 6.83, 37.49], [-5.85, 5.86, 37.79], [-5.84, 5.86, 34.67], [-2.91, 6.84, 34.48], [-2.97, 6.82, 31.03], [-5.84, 5.86, 31.44], [-5.84, 5.86, 27.32], [-3.06, 6.79, 27.94]], "largest_force_eV_per_A": 0.028}, "run_times": ["structure search with the learned potential PET-MAD and D3 (157 atoms): 358 s on 16 vCPUs (Intel Xeon).", "r²SCAN+rVV10 potentials and edges of a bulk crystal in our DFT code (5 atoms): 4 s on 16 vCPUs (AMD EPYC).", "HSE06 band edges of a bulk crystal in our DFT code (5 atoms): 5 s on 16 vCPUs (Intel Xeon).", "r²SCAN+rVV10 relaxation of a slab in our DFT code, 5 runs (32 to 157 atoms): 62 to 467 s each on 16 vCPUs (AMD EPYC, Intel Xeon).", "r²SCAN+rVV10 single point of a slab in our DFT code, 5 runs (32 to 157 atoms): 17 to 413 s each on 16 vCPUs (AMD EPYC, Intel Xeon)."]}